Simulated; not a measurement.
{"film": "amorphous In–Ga–Zn oxide (In:Ga:Zn = 3:1:1)", "defect": "an added H₂ molecule", "series": "H₂ molecules in amorphous In–Ga–Zn oxide (In:Ga:Zn = 3:1:1), from site to site", "method": "Plane-wave PAW DFT in our DFT code, at the one k-point (¼, ¼, ¼) and at the film's own fixed lattice. r²SCAN found the structures, with the middle of a smooth cutoff at 330 eV in the searches and then at 540 eV. HSE06, DD-PBE0 and HISS are single points at those structures, at 510 eV. DD-PBE0 has 1/ε∞ = 0.26 of exact exchange, by the film's calculated ε∞, and HISS is a double range-separated hybrid. An even number of electrons was relaxed without spin, and then tested for a lower magnetic state in r²SCAN, but in the hybrids only at saddles with a narrow gap. \"HSE06, relaxed\" is no single point, but has each structure converged again in HSE06. At each charge DFT relaxed starting structures about the site, and for a full shell that stayed there a learned potential proposed more. The lowest form at the site was taken, which needn't be the lowest in the cell. Where hops were searched, it then settled, step by step, into any lower minimum that it reaches with its electrons kept, either over less than 0.2 eV or, if that minimum is no hop away, by a way no higher than its lowest hop. Values are for the settled form unless they say otherwise. Only intact H₂ was searched, and a split pair may lie lower. Its turning is treated as a harmonic vibration, which is crude in a wide void. A hop moves an O or H by over 1.5 Å to another site, or changes what an H is bonded to. It keeps any trapped electrons at every minimum and saddle on its way, and in r²SCAN has a barrier back of at least 0.15 eV. Its barrier is r²SCAN's highest saddle over the start, with no zero-point energy or correction for images. Where it has several, those within 0.1 eV of that one were tested too, and some lower ones, as where its prefactor is large. Its rate adds the waiting time over any of them that lengthens the wait by a quarter or more in some method. An untested one may still be the slowest. A rate is along that one way, and counts no time in any minimum but the start. A hop's end may fall further. A single hop may be undone, so these aren't the activation energies of diffusion. Climbing-image nudged elastic bands (NEBs) ran towards the likeliest neighbouring minima. A saddle was sought at each hump, and any that converged was relaxed down both sides, until saddles, or NEBs with no hump, joined the two ends, or a few rounds had run. The lowest hops found are given, with each sort of end in turn. Rates are from harmonic transition-state theory with quantum modes and no thermal expansion, times Skodje and Truhlar's tunnelling factor for a parabolic barrier. A prefactor is one saddle's rate divided by exp(−barrier/kT), so it includes the zero-point energy, which the barrier leaves out. Every method's rate has r²SCAN's prefactor, in which any other mode within 15 cm⁻¹ of zero counts as 15. The modes are the whole cell's, at the lower cutoff. Structures and charges are r²SCAN's. In, Ga and Zn count as bonded to O within 2.65, 2.35 and 2.5 Å, and to H within 2.45, 2.2 and 2.25. A bond to O is broken or made if it passes that by 0.15 Å on both sides. Coordinates are in Å from the O, the vacant site, the H or the middle of two H.", "film's_making": "The film is modelled by 8 cubic, periodic and stoichiometric cells of 168 atoms, with no surface and no hydrogen of their own. A learned potential cooled each from a melt, at 10 K/ps from 1,900 to 700 K, at no pressure. r²SCAN relaxed the cells to zero pressure, though a cube keeps a shear stress of about 1 GPa, and aged them: it put a vacancy (neutral, and +2) or a proton at each O, or a hydride beside each metal atom, relaxed, undid that and relaxed again, and kept any form that was over 0.04 eV lower with no O–O or metal–metal bond. A wider search can still find lower ones. A sputtered or ALD film isn't made so, and its structure may differ.", "known_errors": "At 34 sites r²SCAN's search was repeated with twice the effort and another seed. Of their 50 lowest barriers, 37 stayed within 0.05 eV. The rest moved by a median of 24%, and three several-fold, mostly as the defect began in another form. At the full cutoff and with opposite finite differences, 12 hops' r²SCAN prefactors moved by 0.08 of a decade (root mean square; 20%), but the harmonic approximation itself wasn't tested. Converged again in cells eight times as large, in r²SCAN at the lower cutoff, 61 barriers moved by 0.10 eV (root mean square; 12% of their mean), and most where the defect rearranges the film widely. Nine more had saddles whose filled level lay over r²SCAN's conduction edge or within 0.3 eV of it, and at least four of those ionised. Even with their electrons kept at the defect, the nine fell by 25% on average (17% in HSE06 at those structures), and two by over 75%. At the same structures, 31 r²SCAN barriers differed in VASP by 0.05 eV (root mean square; 6%). Against the RPA at the same structures, 36 barriers of defects with H were on average 12% lower in r²SCAN, and 7 to 8% in HSE06 and DD-PBE0, while HISS's scattered by 12%. For 24 of bare vacancies, the root mean square difference was 5% in HSE06 and DD-PBE0, 10% in r²SCAN and 14% in HISS.", "lab_check": "We found no measured barrier or rate that is known to be this defect's, so these values are unchecked. Models of films' anneals and transistors' drift that were built on like calculations have missed their tests against measurements.", "cell": {"atoms": "In42 Ga14 Zn14 O98", "side_Å": 12.91, "film's_density_g/cm³": 6.27}, "site": "cell 2, site 113, an O that was chosen beside its cell's widest void", "charges": [{"charge": "0", "start": {"hydrogen_is": "H₂", "hydrogen": [{"nearest_O_Å": 2.312, "other_H_Å": 0.756, "Bader_charge_e": -0.03}, {"nearest_O_Å": 2.269, "other_H_Å": 0.756, "Bader_charge_e": 0.02}]}, "search": "99 relaxations at neighbouring places, 64 NEBs and 73 saddles", "hops": [{"hop": "from H₂ to one H on metal and a hydroxyl", "saddles_on_the_way": 3, "at_the_highest": "a rearrangement on the way", "H_moves_Å": [2.25, 1.6], "film's_change": {"furthest_move": "O by 1.64 Å", "move_over_0.5_Å": "5 O", "bonds_broken": "2 In–O and 1 Ga–O", "bonds_made": "3 In–O, 2 Ga–O and 1 Zn–O"}, "saddle": {"its_unstable_mode_moves_most": "O", "hydrogen": [{"nearest_O_Å": 2.332, "other_H_Å": 0.756, "Bader_charge_e": -0.03}, {"nearest_O_Å": 2.237, "other_H_Å": 0.756, "Bader_charge_e": 0.02}], "moving_O's_metals": "In at 2.10 Å (5 O), In at 2.15 Å (6 O), Ga at 2.24 Å (5 O), In at 2.48 Å (6 O)", "atoms_within_3.5_Å_of_the_moving_O_xyz": "O 0.00 0.00 0.00; In -1.88 0.54 0.75; In 2.08 -0.54 -0.05; Ga -0.59 -2.14 0.28; In -0.18 1.52 -1.96; O -2.22 -1.45 -0.18; O 2.21 1.65 0.36; O -2.21 1.31 -1.19; O 1.19 -2.48 0.70; O 1.72 -1.70 -1.84; In 0.59 2.74 1.21; O -0.75 -0.37 -3.00; O -1.41 2.39 1.55; O 0.16 3.33 -0.87", "imaginary_wavenumber_cm⁻¹": 99}, "end": {"hydrogen_is": "one H on metal and a hydroxyl", "hydrogen": [{"nearest_O_Å": 2.631, "its_metals": "In at 1.83 Å (5 O)", "other_H_Å": 1.784, "Bader_charge_e": -0.46}, {"nearest_O_Å": 0.976, "next_O_Å": 2.52, "between_those_O_Å": 2.88, "nearest_O's_metals": "In at 2.14 Å (6 O), In at 2.31 Å (6 O), In at 2.44 Å (5 O)", "other_H_Å": 1.784, "Bader_charge_e": 0.58}]}, "end_over_the_start_eV": {"r²SCAN": -0.36, "HSE06": -0.43, "DD-PBE0": -0.44, "HISS": -0.48, "HSE06, relaxed": -0.41}, "barrier_eV": {"r²SCAN": 0.35, "HSE06": 0.33, "DD-PBE0": 0.33, "HISS": 0.33, "HSE06, relaxed": 0.3}, "barrier's_range_across_methods": {"eV": 0.05, "percent_of_their_mean": 15}, "zero-point_change_eV": 0.0, "other_saddles_that_slow_it": [{"over_r²SCAN's_highest_eV": {"r²SCAN": 0.0, "HSE06": -0.02, "DD-PBE0": -0.02, "HISS": -0.04}, "imaginary_wavenumber_cm⁻¹": 108, "zero-point_change_eV": 0.0, "prefactor_THz": {"100 °C": 3.0, "250 °C": 3.2, "400 °C": 3.2}}], "rates": {"100 °C": {"prefactor_THz": 1.6, "log10_of_the_rate_per_second": {"r²SCAN": 7.3, "HSE06": 7.7, "DD-PBE0": 7.7, "HISS": 7.7, "HSE06, relaxed": 8.0}, "range_in_decades": 0.7, "H's_rate_over_D's": 1.0}, "250 °C": {"prefactor_THz": 1.6, "log10_of_the_rate_per_second": {"r²SCAN": 8.7, "HSE06": 8.9, "DD-PBE0": 8.9, "HISS": 9.0, "HSE06, relaxed": 9.2}, "range_in_decades": 0.5, "H's_rate_over_D's": 1.0}, "400 °C": {"prefactor_THz": 1.7, "log10_of_the_rate_per_second": {"r²SCAN": 9.4, "HSE06": 9.6, "DD-PBE0": 9.6, "HISS": 9.7, "HSE06, relaxed": 9.8}, "range_in_decades": 0.4, "H's_rate_over_D's": 1.0}}, "notes": ["Its rates, and H's over D's (in r²SCAN), count the other saddle given too, while the barrier and the prefactor beside them are those of r²SCAN's highest alone. A height over it is from single points at both saddles, as the search left them, with spin tested only at a narrow gap. Relaxed HSE06 takes HSE06's."]}, {"hop": "from H₂ to one H on metal and a hydroxyl", "saddles_on_the_way": 3, "H_moves_Å": [2.98, 2.14], "film's_change": {"furthest_move": "O by 1.62 Å", "move_over_0.5_Å": "5 O", "bonds_broken": "1 In–O and 1 Ga–O", "bonds_made": "2 In–O, 1 Ga–O and 1 Zn–O"}, "saddle": {"its_unstable_mode_moves_most": "H", "hydrogen": [{"nearest_O_Å": 1.44, "next_O_Å": 2.52, "between_those_O_Å": 2.71, "nearest_O's_metals": "Ga at 2.01 Å (5 O), In at 2.13 Å (5 O), In at 2.44 Å (6 O)", "other_H_Å": 0.883, "Bader_charge_e": 0.31}, {"nearest_O_Å": 2.32, "its_metals": "In at 2.06 Å (5 O)", "other_H_Å": 0.883, "Bader_charge_e": -0.34}], "atoms_within_3.5_Å_of_the_moving_H_xyz": "H 0.00 0.00 0.00; H 0.70 0.21 -0.49; O -1.08 -0.26 0.91; In 0.01 1.29 -2.11; O -1.91 0.75 -1.46; In -0.25 1.03 2.38; Ga -2.47 1.06 0.27; O 0.51 -2.62 -0.96; O 0.94 2.44 1.31; In -1.06 -2.68 0.55; O -0.29 -0.66 -3.04; Ga 1.02 -1.77 -2.53; O -1.79 2.42 1.36; Zn -2.15 -1.20 -2.27", "imaginary_wavenumber_cm⁻¹": 532}, "end": {"hydrogen_is": "one H on metal and a hydroxyl", "hydrogen": [{"nearest_O_Å": 0.991, "next_O_Å": 2.46, "between_those_O_Å": 2.72, "nearest_O's_metals": "Ga at 2.14 Å (5 O), In at 2.17 Å (5 O), In at 2.60 Å (6 O)", "other_H_Å": 1.541, "Bader_charge_e": 0.56}, {"nearest_O_Å": 2.512, "its_metals": "In at 1.82 Å (5 O)", "other_H_Å": 1.541, "Bader_charge_e": -0.45}]}, "end_over_the_start_eV": {"r²SCAN": -0.11, "HSE06": -0.23, "DD-PBE0": -0.25, "HISS": -0.36, "HSE06, relaxed": -0.25}, "barrier_eV": {"r²SCAN": 0.35, "HSE06": 0.34, "DD-PBE0": 0.34, "HISS": 0.29, "HSE06, relaxed": 0.33}, "barrier's_range_across_methods": {"eV": 0.06, "percent_of_their_mean": 19}, "zero-point_change_eV": 0.04, "rates": {"100 °C": {"prefactor_THz": 0.087, "log10_of_the_rate_per_second": {"r²SCAN": 6.2, "HSE06": 6.3, "DD-PBE0": 6.4, "HISS": 7.0, "HSE06, relaxed": 6.5}, "range_in_decades": 0.9, "H's_rate_over_D's": 1.7}, "250 °C": {"prefactor_THz": 0.073, "log10_of_the_rate_per_second": {"r²SCAN": 7.5, "HSE06": 7.6, "DD-PBE0": 7.6, "HISS": 8.1, "HSE06, relaxed": 7.7}, "range_in_decades": 0.6, "H's_rate_over_D's": 1.7}, "400 °C": {"prefactor_THz": 0.061, "log10_of_the_rate_per_second": {"r²SCAN": 8.1, "HSE06": 8.2, "DD-PBE0": 8.3, "HISS": 8.6, "HSE06, relaxed": 8.3}, "range_in_decades": 0.5, "H's_rate_over_D's": 1.7}}}, {"hop": "H₂ moves to another place", "saddles_on_the_way": 3, "H_moves_Å": [5.38, 4.01], "film's_change": {"furthest_move": "O by 1.52 Å", "move_over_0.5_Å": "6 O, 1 In, 1 Zn and 1 Ga", "bonds_broken": "4 In–O, 1 Ga–O and 1 Zn–O", "bonds_made": "5 In–O, 1 Ga–O and 2 Zn–O"}, "saddle": {"its_unstable_mode_moves_most": "H", "hydrogen": [{"nearest_O_Å": 2.109, "its_metals": "In at 1.93 Å (5 O), Zn at 2.05 Å (4 O)", "other_H_Å": 0.765, "Bader_charge_e": -0.13}, {"nearest_O_Å": 1.879, "its_metals": "In at 2.09 Å (5 O)", "other_H_Å": 0.765, "Bader_charge_e": 0.16}], "atoms_within_3.5_Å_of_the_moving_H_xyz": "H 0.00 0.00 0.00; H -0.23 -0.56 -0.46; In -1.52 -0.28 1.16; Zn 1.51 1.01 -0.95; O 1.92 -0.08 0.88; O 0.95 -0.57 -1.92; O 0.22 2.22 -0.19; O -2.05 -1.57 -0.46; O -0.46 0.98 2.51; O -0.19 -1.85 2.03; O -2.78 1.31 0.31; In 1.18 -0.43 2.90; Zn 2.78 -1.71 0.47; In 0.69 2.75 1.75", "imaginary_wavenumber_cm⁻¹": 393}, "end": {"hydrogen_is": "H₂", "hydrogen": [{"nearest_O_Å": 1.878, "its_metals": "In at 2.43 Å (6 O)", "other_H_Å": 0.755, "Bader_charge_e": 0.07}, {"nearest_O_Å": 2.249, "its_metals": "In at 2.34 Å (6 O), In at 2.37 Å (5 O)", "other_H_Å": 0.755, "Bader_charge_e": -0.09}]}, "end_over_the_start_eV": {"r²SCAN": 1.24, "HSE06": 1.21, "DD-PBE0": 1.2, "HISS": 1.12, "HSE06, relaxed": 1.23}, "barrier_eV": {"r²SCAN": 1.94, "HSE06": 1.82, "DD-PBE0": 1.81, "HISS": 1.68, "HSE06, relaxed": 1.84}, "barrier's_range_across_methods": {"eV": 0.26, "percent_of_their_mean": 14}, "zero-point_change_eV": 0.15, "rates": {"100 °C": {"prefactor_THz": 0.0029, "log10_of_the_rate_per_second": {"r²SCAN": -16.7, "HSE06": -15.1, "DD-PBE0": -14.9, "HISS": -13.2, "HSE06, relaxed": -15.4}, "range_in_decades": 3.5, "H's_rate_over_D's": 0.9}, "250 °C": {"prefactor_THz": 0.0059, "log10_of_the_rate_per_second": {"r²SCAN": -8.9, "HSE06": -7.8, "DD-PBE0": -7.6, "HISS": -6.4, "HSE06, relaxed": -7.9}, "range_in_decades": 2.5, "H's_rate_over_D's": 1.1}, "400 °C": {"prefactor_THz": 0.0081, "log10_of_the_rate_per_second": {"r²SCAN": -4.6, "HSE06": -3.7, "DD-PBE0": -3.6, "HISS": -2.7, "HSE06, relaxed": -3.9}, "range_in_decades": 1.9, "H's_rate_over_D's": 1.2}}}]}], "note_on_the_runs": "A run of rough relaxations has up to four, with the time of all and the steps of the longest.", "run_times": ["rough r²SCAN relaxations of a search, in our DFT code, 27 runs (170 atoms): 71 to 656 s each on 8 vCPUs (AMD EPYC).", "rough r²SCAN bands, with their saddles and descents, in our DFT code, 64 runs (170 atoms): 119 to 2,579 s each on 8 vCPUs (AMD EPYC, Intel Xeon).", "r²SCAN saddle search and single point, in our DFT code, 3 runs (170 atoms): 331 to 389 s each on 8 vCPUs (AMD EPYC).", "single points in HSE06, DD-PBE0, HISS, with the search for lower states, in our DFT code, 6 runs (170 atoms): 42 to 56 s each on one H200.", "HSE06 saddle search and single point, in our DFT code, 3 runs (170 atoms): 29 to 39 s each on one H200.", "r²SCAN relaxation and single point, in our DFT code, 3 runs (170 atoms): 237 to 256 s each on 8 vCPUs (AMD EPYC).", "HSE06 relaxation and single point, in our DFT code, 3 runs (170 atoms): 22 to 29 s each on one H200.", "the whole cell's rough r²SCAN force constants, by finite differences, in our DFT code, 4 runs (170 atoms): 179 to 251 s each on one H200.", "the whole cell's rough r²SCAN force constants, by finite differences, in our DFT code (170 atoms): 219 s on one H100.", "single points in r²SCAN, HSE06, DD-PBE0, HISS, with the search for lower states, in our DFT code, 3 runs (170 atoms): 46 to 56 s each on one H100."]}